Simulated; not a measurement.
{"series": "Substitutional Ta at the 1/2⟨111⟩ 71° mixed dislocation in bcc elements", "what_changes": "the host", "about": "These values are gathered from the members' own records, and the series may have further members that aren't given here. A pair of members is compared in the methods that have both. The methods disagree on it if two put it in opposite orders, each by more than any stated margin, and it's otherwise too close to tell if one is within that margin. Signs are counted likewise. A percentage is null where the mean size is within the margin. Agreement between methods doesn't show that they're right.", "quantities": [{"quantity": "the binding energy at the best place found, in eV (positive for attraction)", "methods_and_checks": ["Plane-wave PAW DFT, on periodic arrays of dislocations 1 to 4 nm apart. PBEsol relaxed the structures, or RPBE those of Fe, Co and Ni, and the other methods are single points. This kind of calculation narrowly missed its check against measurements. r²SCAN gave 9 of 13 bindings within a factor of 1.5 (median error 18%), while H in Al, N in Fe, O in Ta and Ag in Al were 36 to 70% too weak. Differences between like cases had 13 of 16 signs right, but a median error of 53%, where 50% was allowed. That covers only the hosts Al, Fe, Ni, Cu, Ag, Ta and W."], "members": [{"member": "Nb", "note": "Its record lists doubts.", "PBEsol": -0.01, "r²SCAN": -0.01, "RPBE": -0.01}, {"member": "Mo", "PBEsol": 0.17, "r²SCAN": 0.18, "RPBE": 0.17}, {"member": "W", "PBEsol": 0.24, "r²SCAN": 0.27, "RPBE": 0.25}], "agreement": {"margin": 0.03, "all methods": {"on_each_member's_sign": {"agree": 2, "disagree": 0, "too_close_to_tell": 1}, "on_each_pair's_order": {"agree": 3, "disagree": 0}}, "r²SCAN against PBEsol": {"on_each_member's_sign": {"agree": 2, "disagree": 0, "too_close_to_tell": 1}, "on_each_pair's_order": {"agree": 3, "disagree": 0}, "mean_difference": 0.0133, "mean_absolute_difference_as_percent_of_the_mean_size": 9.5, "mean_absolute_difference_in_changes_between_members_as_percent_of_their_mean_size": 12.0}, "RPBE against PBEsol": {"on_each_member's_sign": {"agree": 2, "disagree": 0, "too_close_to_tell": 1}, "on_each_pair's_order": {"agree": 3, "disagree": 0}, "mean_difference": 0.00333, "mean_absolute_difference_as_percent_of_the_mean_size": 2.4, "mean_absolute_difference_in_changes_between_members_as_percent_of_their_mean_size": 4.0}}}]}